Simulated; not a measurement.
{"formula": "Ba3AlO4F", "space_group": "Pnma", "property": "band gap", "method": {"name": "HSE06, without phonons or spin–orbit coupling, but for the values that name the coupling", "program": "dft"}, "notes": ["Coordinates of k are in the reciprocal axes of the conventional cell."], "values": {"band_gap_eV": 5.76, "gap_type": "indirect", "valence_top_at": "zone-boundary point k = (0.5, 0, 0.5)", "conduction_bottom_at": "Γ", "least_direct_gap_eV": 5.82, "least_direct_gap_at": "Γ", "band_gap_with_spin_orbit_eV": 5.76}, "structure": {"cell": {"a": 10.441, "b": 8.136, "c": 7.259}, "sites": [["Ba", "4c", 0.035, 0.25, 0.0993], ["Ba", "8d", 0.1673, 0.0249, 0.6001], ["Al", "4c", 0.3976, 0.25, 0.8104], ["O", "4c", 0.2324, 0.25, 0.8704], ["O", "4c", 0.4898, 0.25, 0.0153], ["O", "8d", 0.0717, 0.5655, 0.1936], ["F", "4c", 0.2716, 0.25, 0.3372]], "relaxed_in": "r²SCAN", "starting_structure": "a guess, made by putting other elements into another crystal's structure, and relaxing or resizing it with learned potentials"}, "ground_state": {"method": "r²SCAN", "program": "dft", "energy_above_hull_meV_per_atom": 0, "band_gap_eV": 4.78, "magnetic_order": "none"}, "notes_on_the_results": {"notes": ["Spin–orbit coupling doesn't change the gap in r²SCAN on this structure, and so is taken not to change HSE06's."], "on_the_method": {"known_error": "In our tests on crystals other than halides to which it gave 4 to 6 eV, HSE06 missed 14 measured band gaps by 0.4 eV on average, nearly always too narrow, and 28 edges of absorption by as much, either way."}}, "run_times": {"this_property": ["HSE06 single point with band energies (36 atoms, 12 k-points, bands at 7 k-points): 47 s on 16 vCPUs (AMD EPYC).", "r²SCAN+SOC single point with band energies (36 atoms, 24 k-points, with a search for the band edges over many further k-points): 67 s on 16 vCPUs (AMD EPYC).", "Together these used 30 vCPU-minutes.", "Of these, the runs added for a study of the band edges with spin–orbit coupling (methods run: r²SCAN+SOC) used 18 vCPU-minutes.", "A calculation may also rest on runs that weren't added for it."]}}